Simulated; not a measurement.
{"formula": "Ra(OH)Br", "space_group": "Pnma", "property": "Bader charges", "method": {"name": "r²SCAN, with Bader's analysis of the density", "program": "our DFT code", "known_error": "In our tests on over 100 crystals, our DFT code's and VASP's mean charges of an element differed by 0.01 e in the median, and by about 0.3 e at most, in perchlorates, where our DFT code's match a calculation with all the electrons."}, "notes": ["A Bader charge is not an oxidation state: in a salt it's usually smaller, and in an alloy it also counts how the atoms share the space.", "Our own script averages the atoms' charges, and gives any maximum of the density on a bond between two like atoms of a non-metal or metalloid to those atoms.", "The values leave out spin–orbit coupling.", "The remaining notes are on the crystal's structure and ground state.", "Nearly all the compounds of Ra from which the hull is built are copies of like elements' compounds, so a missing competing phase is likelier than usual.", "The gap in r²SCAN is typically 20 to 30% too narrow, by our tests.", "With spin–orbit coupling a gap in r²SCAN is usually too narrow, so it needn't be nearer the real one than the gap without."], "structure": {"cell": {"a": 7.789, "b": 4.531, "c": 10.677}, "sites": [["Ra", "4c", 0.1985, 0.25, 0.0946], ["O", "4c", 0.3616, 0.25, 0.4611], ["H", "4c", 0.2647, 0.25, 0.405], ["Br", "4c", 0.4631, 0.25, 0.8243]], "relaxed_in": "r²SCAN", "starting_structure": "a guess, made by putting other elements into another crystal's structure, with its cell estimated from like compounds, by learned potentials and a fit to DFT's volumes"}, "values": {"mean_charges_e": {"Ra": 1.64, "O": -1.35, "H": 0.52, "Br": -0.82}, "mean_basin_volumes_Å3": {"Ra": 30.7, "O": 18.7, "H": 3.4, "Br": 41.5}}, "ground_state": {"method": "r²SCAN", "program": "our DFT code", "energy_above_hull_meV_per_atom": 0, "magnetic_order": "none"}, "run_times": {"this_property": ["Our DFT code, r²SCAN single point with Bader charges (16 atoms, 96 k-points): 41 s on 4 vCPUs (Intel Xeon)."]}}